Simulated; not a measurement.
{"formula": "La3Pt2Sn4", "space_group": "C2/m", "property": "plasma frequency and Fermi velocity", "method": {"name": "r²SCAN", "program": "The DFT code and BoltzTraP2 26.3.1", "known_error": "In our tests on 28 metals, its plasma frequencies missed the measured ones by 13% in the median and were mostly too high, most of all in the magnets Fe and FeSn, at 1.7 and 2.6 times the measured."}, "notes": ["BoltzTraP2 interpolated the bands from 1690 irreducible k-points. The sums over the Fermi surface are at 300 K, without spin–orbit coupling. The plasma frequency is Drude's, unscreened. All electrons are taken to have one mean free path λ, which isn't calculated. Correlations that make electrons heavier are left out."], "values": {"plasma_frequency_eV": 2.5, "rms_fermi_velocity_1e5_m_per_s": 3.88, "resistivity_times_mean_free_path_1e-16_ohm_m2": 32.0, "lowest_plasma_frequency_eV": 2.07, "highest_plasma_frequency_eV": 3.1, "resistivity_times_mean_free_path_along_best_axis_1e-16_ohm_m2": 21.3, "resistivity_times_mean_free_path_along_worst_axis_1e-16_ohm_m2": 45.6}, "structure": {"cell": {"a": 11.959, "b": 4.7, "c": 9, "beta": 102.78}, "sites": [["La", "2a", 0, 0, 0], ["La", "4i", 0.3431, 0, 0.3429], ["Pt", "4i", 0.4084, 0, 0.7293], ["Sn", "4i", 0.0676, 0, 0.3868], ["Sn", "4i", 0.2675, 0, 0.9143]], "relaxed_in": "r²SCAN", "starting_structure": "a guess, made by putting other elements into a known structure and scaling its cell"}, "ground_state": {"method": "r²SCAN", "program": "dft", "energy_above_hull_meV_per_atom": 36, "magnetic_order": "none"}, "notes_on_the_results": {"notes": ["The plasma frequency is 3.10 eV at 10° from a, 2.19 along b and 2.07 at 10° from the normal to the ab plane, with a root mean square of 2.50. On their own k-mesh, these sums have 0.43 states per eV and atom at the Fermi level.", "The resistivity times λ is 21.3 × 10⁻¹⁶ Ω m² at 11° from a, 40.4 along b and 45.6 at 11° from the normal to the ab plane, with a harmonic mean of 32.0."]}, "run_times": {"this_property": ["r²SCAN single point with band energies, 7 runs (9 atoms, 200 k-points): from 9 s (bands at 88 k-points) to 47 s (bands at 1,690 k-points) on 16 vCPUs (AMD EPYC), summing to 3.0 min.", "BoltzTraP2, band interpolation and Boltzmann transport, 4 runs (9 atoms, 5 bands): from 2 s (88 irreducible k-points) to 12 s (1,690 irreducible k-points) on 4 vCPUs (AMD EPYC), summing to 20 s.", "Together these used 50 vCPU-minutes."]}}